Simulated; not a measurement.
{"reaction": "WCl6 + GeH4 → WHCl5 + GeH3Cl", "what": "Exchange of ligands in the gas: Cl on W changes places with H on the Ge of GeH4.", "about": "One reaction of two uncharged molecules in the gas. The first is a precursor for atomic layer or chemical vapour deposition, a fragment of one or the product of its earlier exchanges, and the other a co-reactant, etchant, by-product or radical that it may meet. Such reactions run where doses overlap, and are only analogues of those on a surface. The reaction was listed by rule, so the same pair may react faster in another way, and its molecules may never have been made. Each is taken as a monomer, though some, such as BH3 and many of Al's, dimerise. Formulas show which atoms are joined, and no multiple bonds.", "method": {"program": "PySCF 2.15.1, in Gaussian basis sets with density fitting. Elements beyond Kr have scalar-relativistic core potentials, and lighter ones no relativity.", "search": "The learned potential OrbMol-v2 searched each molecule's shapes, conformers and spins. It sought the path from random guesses with the bonds half made, and by drawing the free molecules together, and followed each saddle down on both sides. Isomers of one complex are taken to interconvert freely.", "structures": "The lowest few forms of each molecule and the lowest path's saddles were relaxed in ωB97X-D3(BJ), in def2-TZVP with def2-SVP on C and H. So were that path's intermediates, and the reactants' complex and the deepest one where the potential binds them by over 34 kJ/mol, in one whole spin. That functional also gave the harmonic vibrations (by finite differences), the dipoles, the Mayer bond orders and the Hirshfeld charges, whose free atoms are spherical, spin-restricted Hartree–Fock ones.", "energies": "Single points on those structures in def2-TZVPD, with no counterpoise correction. ωB97M-V is the main method, and each molecule has the spin that is lowest in it. Open shells are unrestricted, and so is a singlet saddle, pair's complex or molecule with a partly filled d shell, where ωB97X-D3(BJ) finds that lower. Those states were tested for stability only in that functional, from which the others start. The d⁰ molecules of Cr, Ru and Os were tested too, unless a doubt says otherwise, but are taken as open shells only where all four functionals prefer that by 8 kJ/mol or more, since exact exchange favours it. Other singlet molecules are restricted and untested. r²SCAN has no exact exchange, and usually puts barriers too low. Spin–orbit coupling is left out, but for the levels of free O, OH and halogen atoms, which are from separate first-order PBE0 runs in our DFT code.", "CCSD(T)": "On restricted Hartree–Fock orbitals with a frozen core, in def2-TZVPP, plus MP2's change on going to def2-QZVPP. It isn't extrapolated to a complete basis. Transition metals' outer s and p shells, and the d shells of Ga to Br and In to I, are correlated in these valence bases with no counterpoise correction, which overbinds their saddles and complexes (by up to 26 kJ/mol, or 39%, in a few tests in MP2).", "thermal_terms": "Ideal gases at 1 bar, of rigid rotors with unscaled harmonic vibrations, each in one conformer. The entropy of modes under about 100 cm⁻¹ is damped by Grimme's formula. All the methods share these terms.", "rates": "Transition-state theory from the free reactants over each saddle, with Eckart's tunnelling. That is in series with their meeting, as hard spheres 5 Å across, and with the products' parting, by detailed balance with such a meeting (or for a single product, with its falling apart at kT/h). They're forward rates, in the limit of high pressure, with any complex in a steady state. An error of 10 kJ/mol changes one eightfold at 300 °C. The shared entropies' error can be tenfold too, and isn't in the spread."}, "known_errors": ["Against measurements on small molecules, ωB97M-V missed three of our five marks. Its reaction enthalpies are off by 7 kJ/mol on average (8%) in 27 cases with no transition metal, which passed, and by 20 (24%) in 14 with one, which missed. Its 16 rates of abstraction are off threefold on average, which passed. Its 12 other rates are off twentyfold, and their changes between like cases by 106%, which missed. The worst are its only two of transition metals: Ti(NMe2)4 with NH3 is ten million times too slow, for no known reason, and Fe(CO)4 with H2, which changes spin, 20,000 times too fast. Its 20 activation energies are off by 7 kJ/mol (42%), which missed. In that order CCSD(T), which lacks that Ti case, is off by 6%, 16%, elevenfold, eightfold and 21%. Four more cases have no calculated rate. Nearly all the rates are of silanes and germanes, and none is of Mo, W, Ru, Rh or Ir, nor of an exchange between centres, a silylation, an addition to an oxo or a transfer of O.", "In 47 random cases with a rate, most of them small, a separate search from other random starts gave one over ten times higher in 1 (2%), by 300,000 times, and over ten times lower in 2.", "DFT refines only the potential's lowest saddle for a stage, unless that fails. "], "molecules": {"WCl6": {"spin": "singlet", "reacting_bonds": ["W–Cl 2.27 Å, order 1.17"], "charges_e": ["W +0.57"], "dipole_D": 0.01, "symmetry_number": 24}, "GeH4": {"spin": "singlet", "reacting_bonds": ["Ge–H 1.53 Å, order 0.96"], "charges_e": ["Ge +0.24"], "dipole_D": 0.0, "symmetry_number": 12}, "WHCl5": {"spin": "singlet", "reacting_bonds": ["W–H 1.65 Å, order 0.87"], "charges_e": ["W +0.53"], "dipole_D": 0.9, "symmetry_number": 1}, "GeH3Cl": {"spin": "singlet", "reacting_bonds": ["Ge–Cl 2.15 Å, order 1.01"], "charges_e": ["Ge +0.33"], "dipole_D": 2.04, "symmetry_number": 3}}, "reaction_enthalpy_at_298_K_kJ_mol": {"ωB97M-V": 1.6, "PW6B95-D3(BJ)": 20.6, "PBE0-D3(BJ)": 18.0, "r²SCAN-D4": 37.9, "CCSD(T)": 13.6, "range": "36.3 kJ/mol, 198% of their mean size", "signs": "too near zero to tell"}, "of_which_zero_point_kJ_mol": 6.4, "reaction_entropy_at_298_K_J_mol_K": 47.2, "ωB97M-V_reaction_free_energy_at_1_bar_kJ_mol": {"100 °C": -16.2, "200 °C": -21.1, "300 °C": -26.0, "400 °C": -30.9}, "paths": [{"whole_spin": "singlet", "tries": 192, "path": "The lowest found. A lower one may exist.", "stages": [{"saddle_between": "the reactants' complex and the products' complex, by descents in DFT", "imaginary_mode_cm-1": "127i", "enthalpy_over_the_free_reactants_at_298_K_kJ_mol": {"ωB97M-V": 90.5, "PW6B95-D3(BJ)": 94.6, "PBE0-D3(BJ)": 96.7, "r²SCAN-D4": 113.6, "CCSD(T)": 91.3, "range": "23.1 kJ/mol, 24% of their mean size", "signs": "agree"}, "of_which_zero_point_kJ_mol": 7.7, "entropy_at_298_K_J_mol_K": -129.6, "parting": ["W–Cl 2.51 Å, order 0.76", "Ge–H 1.68 Å, order 0.38"], "forming": ["W–H 1.76 Å, order 0.47", "Ge–Cl 2.68 Å, order 0.29"], "other_bonds_between_the_two": ["W–Ge 3.24 Å, order 0.17"], "charge_on_the_first_reactants_atoms_e": -0.19, "structure_Å": "W 0.00 0.00 0.00; Cl 0.54 -0.13 -2.19; Cl -2.32 0.26 -0.92; Cl 1.71 1.63 0.32; Cl -0.98 -2.06 0.26; Cl -0.90 0.78 1.94; Cl 1.78 -1.25 0.74; Ge -1.53 2.80 -0.58; H -1.83 2.97 -2.06; H -0.42 3.75 -0.08; H -2.70 2.77 0.39; H -0.32 1.64 -0.56"}]}], "rates": {"°C": [100, 200, 300, 400], "log10_rate_constant_cm3_per_molecule_and_s": {"ωB97M-V": [-25.9, -23.0, -21.1, -19.8], "PW6B95-D3(BJ)": [-26.4, -23.5, -21.5, -20.1], "PBE0-D3(BJ)": [-26.7, -23.7, -21.7, -20.2], "r²SCAN-D4": [-29.1, -25.6, -23.2, -21.6], "CCSD(T)": [-26.0, -23.1, -21.2, -19.8], "range": [3.2, 2.6, 2.1, 1.8]}, "ωB97M-V_log10_chance_per_collision": [-16.3, -13.5, -11.6, -10.3], "ωB97M-V_limited_at_300_°C_by": "a saddle", "ωB97M-V_tunnelling_factor_at_the_highest_saddle": [1.0, 1.0, 1.0, 1.0]}, "doubts": ["Some of these results are doubtful; see the notes after them."], "notes_on_the_results": {"doubts": ["On the potential the singlet saddle's descent towards the reactants stops in a strained form, about 75 kJ/mol over them. The way between the two wasn't sought, so the barrier may be higher."]}, "run_times": ["search over shapes, conformers and spins, with the learned potential OrbMol-v2, 4 runs (5 to 7 atoms): 10 to 24 s each on 4 vCPUs (AMD EPYC, Intel Xeon).", "ωB97X-D3(BJ) relaxations and vibrations, and single points in four functionals, in PySCF, 2 runs (7 atoms): 543 to 561 s each on 8 vCPUs (AMD EPYC).", "ωB97X-D3(BJ) relaxations and vibrations, and single points in four functionals, in PySCF, 2 runs (5 atoms): 24 to 82 s each on 4 vCPUs (AMD EPYC).", "search for a reaction's path, with the learned potential OrbMol-v2, 2 runs (12 atoms): 318 to 661 s each on 16 vCPUs (AMD EPYC).", "ωB97X-D3(BJ) saddle search and vibrations, and single points in four functionals, in PySCF (12 atoms): 5,762 s on 16 vCPUs (AMD EPYC).", "CCSD(T) in a triple-zeta basis, and MP2 in that and a quadruple-zeta one, in PySCF (12 atoms): 5,409 s on 32 vCPUs (AMD EPYC).", "CCSD(T) in a triple-zeta basis, and MP2 in that and a quadruple-zeta one, in PySCF, 2 runs (7 atoms): 1,155 to 1,409 s each on 16 vCPUs (AMD EPYC).", "CCSD(T) in a triple-zeta basis, and MP2 in that and a quadruple-zeta one, in PySCF, 2 runs (5 atoms): 41 to 44 s each on 4 vCPUs (AMD EPYC)."]}